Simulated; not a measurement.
{"film": "amorphous In–Ga–Zn oxide (In:Ga:Zn = 2:1:1)", "defect": "an oxygen vacancy", "series": "Oxygen vacancies in amorphous In–Ga–Zn oxide (In:Ga:Zn = 2:1:1), from site to site", "method": "Plane-wave PAW DFT in our DFT code, at the one k-point (¼, ¼, ¼) and at the film's own fixed lattice. r²SCAN found the structures, with the middle of a smooth cutoff at 330 eV in the searches and then at 540 eV. HSE06, DD-PBE0 and HISS are single points at those structures, at 510 eV. DD-PBE0 has 1/ε∞ = 0.267 of exact exchange, by the film's calculated ε∞, and HISS is a double range-separated hybrid. An even number of electrons was relaxed without spin, and then tested for a lower magnetic state in r²SCAN, but in the hybrids only at saddles with a narrow gap. \"HSE06, relaxed\" is no single point, but has each structure converged again in HSE06. At each charge DFT relaxed starting structures about the site, and for a full shell that stayed there a learned potential proposed more. The lowest form at the site was taken, which needn't be the lowest in the cell. Where hops were searched, it then settled, step by step, into any lower minimum that it reaches with its electrons kept, either over less than 0.2 eV or, if that minimum is no hop away, by a way no higher than its lowest hop. Values are for the settled form unless they say otherwise. A vacancy lies at that O site of the perfect film which is left over when all O are matched to those by the least movement, so it can move while trapped electrons stay on some of the same metals. An ionised one often settles at another site, and its main level then includes that move. Annealing, which wasn't done, would let an ionised one find lower sites and the glass close up further about it, and so raise its levels. A hop moves an O or H by over 1.5 Å to another site, or changes what an H is bonded to. It keeps any trapped electrons at every minimum and saddle on its way, and in r²SCAN has a barrier back of at least 0.15 eV. Its barrier is r²SCAN's highest saddle over the start, with no zero-point energy or correction for images. Where it has several, those within 0.1 eV of that one were tested too, and some lower ones, as where its prefactor is large. Its rate adds the waiting time over any of them that lengthens the wait by a quarter or more in some method. An untested one may still be the slowest. A rate is along that one way, and counts no time in any minimum but the start. A hop's end may fall further. A single hop may be undone, so these aren't the activation energies of diffusion. Climbing-image nudged elastic bands (NEBs) ran towards the likeliest neighbouring minima. A saddle was sought at each hump, and any that converged was relaxed down both sides, until saddles, or NEBs with no hump, joined the two ends, or a few rounds had run. The lowest hops found are given, with each sort of end in turn. Rates are from harmonic transition-state theory with quantum modes and no thermal expansion, times Skodje and Truhlar's tunnelling factor for a parabolic barrier. A prefactor is one saddle's rate divided by exp(−barrier/kT), so it includes the zero-point energy, which the barrier leaves out. Every method's rate has r²SCAN's prefactor, in which any other mode within 15 cm⁻¹ of zero counts as 15. The modes are the whole cell's, at the lower cutoff. Structures and charges are r²SCAN's. In, Ga and Zn count as bonded to O within 2.65, 2.35 and 2.5 Å, and to H within 2.45, 2.2 and 2.25. A bond to O is broken or made if it passes that by 0.15 Å on both sides. Coordinates are in Å from the O, the vacant site, the H or the middle of two H.", "film's_making": "The film is modelled by 8 cubic, periodic and stoichiometric cells of 171 atoms, with no surface and no hydrogen of their own. A learned potential cooled each from a melt, at 10 K/ps from 1,900 to 700 K, at no pressure. r²SCAN relaxed the cells to zero pressure, though a cube keeps a shear stress of about 1 GPa, and aged them: it put a vacancy (neutral, and +2) or a proton at each O, or a hydride beside each metal atom, relaxed, undid that and relaxed again, and kept any form that was over 0.04 eV lower with no O–O or metal–metal bond. A wider search can still find lower ones. A sputtered or ALD film isn't made so, and its structure may differ.", "known_errors": "At 34 sites r²SCAN's search was repeated with twice the effort and another seed. Of their 50 lowest barriers, 37 stayed within 0.05 eV. The rest moved by a median of 24%, and three several-fold, mostly as the defect began in another form. At the full cutoff and with opposite finite differences, 12 hops' r²SCAN prefactors moved by 0.08 of a decade (root mean square; 20%), but the harmonic approximation itself wasn't tested. Converged again in cells eight times as large, in r²SCAN at the lower cutoff, 61 barriers moved by 0.10 eV (root mean square; 12% of their mean), and most where the defect rearranges the film widely. Nine more had saddles whose filled level lay over r²SCAN's conduction edge or within 0.3 eV of it, and at least four of those ionised. Even with their electrons kept at the defect, the nine fell by 25% on average (17% in HSE06 at those structures), and two by over 75%. At the same structures, 31 r²SCAN barriers differed in VASP by 0.05 eV (root mean square; 6%). Against the RPA at the same structures, 36 barriers of defects with H were on average 12% lower in r²SCAN, and 7 to 8% in HSE06 and DD-PBE0, while HISS's scattered by 12%. For 24 of bare vacancies, the root mean square difference was 5% in HSE06 and DD-PBE0, 10% in r²SCAN and 14% in HISS. ", "lab_check": "We found no measured barrier or rate that is known to be this defect's, so these values are unchecked. Models of films' anneals and transistors' drift that were built on like calculations have missed their tests against measurements.", "cell": {"atoms": "In36 Ga18 Zn18 O99", "side_Å": 13.0, "film's_density_g/cm³": 6.1}, "site": "cell 3, site 140 (GaZn2), an O that was chosen at random, apart from its cell's others", "charges": [{"charge": "+2", "start": {"vacant_O_site_in_the_perfect_film,_which_isn't_the_chosen_one": {"its_metals_(and_how_many_O_each_has)": "Zn at 2.01 Å (4 O), In at 2.14 Å (5 O), In at 2.20 Å (6 O), In at 2.21 Å (5 O)", "Bader_charge_e": -1.3, "electron's_potential_energy_over_the_mean_at_O_eV": 0.24}}, "search": "18 relaxations at neighbouring places, 53 NEBs and 46 saddles", "hops": [{"hop": "the vacancy moves", "saddles_on_the_way": 3, "at_the_highest": "a rearrangement on the way", "film's_change": {"furthest_move": "O by 2.31 Å", "move_over_0.5_Å": "6 O, 1 In and 1 Zn", "bonds_broken": "3 In–O and 3 Zn–O", "bonds_made": "4 In–O and 2 Zn–O"}, "saddle": {"its_unstable_mode_moves_most": "O", "moving_O's_metals": "In at 2.02 Å (4 O), In at 2.03 Å (5 O), In at 2.58 Å (6 O), In at 2.61 Å (6 O)", "atoms_within_3.5_Å_of_the_moving_O_xyz": "O 0.00 0.00 0.00; In 1.89 -0.60 -0.39; In -1.91 -0.55 0.41; In -0.35 1.00 -2.35; In -0.08 1.10 2.36; O -1.96 1.39 1.40; O 1.60 2.00 1.50; O 0.38 2.69 -1.20; O 1.83 0.33 -2.33; O -2.15 1.57 -1.48; O -1.29 -2.46 1.26; Zn 0.29 -2.32 2.35; O 0.95 -0.56 3.19; O 2.05 -2.47 -1.30; Ga 0.98 3.31 0.37", "imaginary_wavenumber_cm⁻¹": 140}, "end": {"metals_about_the_emptied_site": "GaZn2"}, "end_over_the_start_eV": {"r²SCAN": 0.33, "HSE06": 0.28, "DD-PBE0": 0.28, "HISS": 0.29, "HSE06, relaxed": 0.28}, "barrier_eV": {"r²SCAN": 0.57, "HSE06": 0.51, "DD-PBE0": 0.51, "HISS": 0.54, "HSE06, relaxed": 0.52}, "barrier's_range_across_methods": {"eV": 0.05, "percent_of_their_mean": 10}, "zero-point_change_eV": 0.02, "rates": {"100 °C": {"prefactor_THz": 0.19, "log10_of_the_rate_per_second": {"r²SCAN": 3.6, "HSE06": 4.3, "DD-PBE0": 4.3, "HISS": 3.9, "HSE06, relaxed": 4.2}, "range_in_decades": 0.7}, "250 °C": {"prefactor_THz": 0.19, "log10_of_the_rate_per_second": {"r²SCAN": 5.8, "HSE06": 6.3, "DD-PBE0": 6.3, "HISS": 6.0, "HSE06, relaxed": 6.3}, "range_in_decades": 0.5}, "400 °C": {"prefactor_THz": 0.2, "log10_of_the_rate_per_second": {"r²SCAN": 7.1, "HSE06": 7.4, "DD-PBE0": 7.4, "HISS": 7.2, "HSE06, relaxed": 7.4}, "range_in_decades": 0.4}}}, {"hop": "the vacancy moves", "saddles_on_the_way": 3, "at_the_highest": "a rearrangement on the way", "film's_change": {"furthest_move": "O by 1.83 Å", "move_over_0.5_Å": "12 O, 2 Ga, 3 In and 1 Zn", "bonds_broken": "6 In–O, 2 Ga–O and 4 Zn–O", "bonds_made": "6 In–O and 2 Ga–O"}, "saddle": {"its_unstable_mode_moves_most": "O", "moving_O's_metals": "Zn at 1.87 Å (4 O), Zn at 1.92 Å (4 O), Zn at 2.01 Å (5 O)", "atoms_within_3.5_Å_of_the_moving_O_xyz": "O 0.00 0.00 0.00; Zn -0.83 -0.95 1.37; Zn 0.48 1.65 -0.86; Zn 1.84 -0.81 0.03; O 2.32 1.16 -0.51; O 0.79 -2.25 1.30; Ga -1.45 -0.21 -2.30; O -1.09 1.53 -2.29; In 0.76 1.20 2.71; O -1.17 0.50 2.82; O -0.39 -1.67 -2.67; O -0.37 3.34 -0.49; O -2.28 -2.07 1.61", "imaginary_wavenumber_cm⁻¹": 161}, "end": {"metals_about_the_emptied_site": "InGaZn"}, "end_over_the_start_eV": {"r²SCAN": -0.37, "HSE06": -0.41, "DD-PBE0": -0.42, "HISS": -0.52, "HSE06, relaxed": -0.4}, "barrier_eV": {"r²SCAN": 0.74, "HSE06": 0.8, "DD-PBE0": 0.81, "HISS": 0.87, "HSE06, relaxed": 0.8}, "barrier's_range_across_methods": {"eV": 0.13, "percent_of_their_mean": 16}, "zero-point_change_eV": -0.01, "rates": {"100 °C": {"prefactor_THz": 4.7, "log10_of_the_rate_per_second": {"r²SCAN": 2.6, "HSE06": 1.9, "DD-PBE0": 1.7, "HISS": 0.9, "HSE06, relaxed": 1.8}, "range_in_decades": 1.7}, "250 °C": {"prefactor_THz": 4.7, "log10_of_the_rate_per_second": {"r²SCAN": 5.5, "HSE06": 5.0, "DD-PBE0": 4.8, "HISS": 4.3, "HSE06, relaxed": 4.9}, "range_in_decades": 1.2}, "400 °C": {"prefactor_THz": 4.7, "log10_of_the_rate_per_second": {"r²SCAN": 7.1, "HSE06": 6.7, "DD-PBE0": 6.6, "HISS": 6.2, "HSE06, relaxed": 6.7}, "range_in_decades": 0.9}}}, {"hop": "the vacancy moves", "saddles_on_the_way": 3, "film's_change": {"furthest_move": "O by 2.76 Å", "move_over_0.5_Å": "13 O, 2 Ga, 1 In and 1 Zn", "bonds_broken": "5 In–O, 2 Ga–O and 5 Zn–O", "bonds_made": "6 In–O, 2 Ga–O and 1 Zn–O"}, "saddle": {"its_unstable_mode_moves_most": "O", "moving_O's_metals": "In at 2.10 Å (5 O), In at 2.12 Å (5 O)", "atoms_within_3.5_Å_of_the_moving_O_xyz": "O 0.00 0.00 0.00; In -0.13 0.86 1.92; In 0.96 1.62 -0.98; O -0.12 2.61 0.84; O 0.92 0.27 -2.73; Ga -2.67 0.63 -0.96; In 1.79 -1.72 1.57; Zn 1.68 -1.30 -2.11; O -0.09 -2.59 1.53; O 1.56 -0.08 2.80; O -1.67 -0.26 2.75; O 0.57 -2.86 -1.73; O -2.20 0.13 -2.61; O 2.52 2.35 0.55; In -2.38 -1.95 1.63", "imaginary_wavenumber_cm⁻¹": 181}, "end": {"metals_about_the_emptied_site": "In2Ga"}, "end_over_the_start_eV": {"r²SCAN": 0.92, "HSE06": 0.97, "DD-PBE0": 0.98, "HISS": 1.04}, "barrier_eV": {"r²SCAN": 1.9, "HSE06": 2.07, "DD-PBE0": 2.11, "HISS": 2.36, "HSE06, relaxed": 2.03}, "barrier's_range_across_methods": {"eV": 0.45, "percent_of_their_mean": 22}, "zero-point_change_eV": -0.03, "rates": {"100 °C": {"prefactor_THz": 40.0, "log10_of_the_rate_per_second": {"r²SCAN": -12.1, "HSE06": -14.4, "DD-PBE0": -14.9, "HISS": -18.2, "HSE06, relaxed": -13.8}, "range_in_decades": 6.1}, "250 °C": {"prefactor_THz": 33.0, "log10_of_the_rate_per_second": {"r²SCAN": -4.8, "HSE06": -6.4, "DD-PBE0": -6.8, "HISS": -9.2, "HSE06, relaxed": -6.0}, "range_in_decades": 4.4}, "400 °C": {"prefactor_THz": 31.0, "log10_of_the_rate_per_second": {"r²SCAN": -0.8, "HSE06": -2.0, "DD-PBE0": -2.3, "HISS": -4.2, "HSE06, relaxed": -1.7}, "range_in_decades": 3.4}}, "notes": ["At the end, relaxing in HSE06 led to another structure, with a move of 1.0 Å, so that has no value."]}]}, {"charge": "0", "start": {"vacant_O_site_in_the_perfect_film": {"its_metals_(and_how_many_O_each_has)": "Ga at 1.81 Å (4 O), Zn at 1.93 Å (4 O), Zn at 1.98 Å (4 O)", "Bader_charge_e": -1.31, "electron's_potential_energy_over_the_mean_at_O_eV": -0.02}, "trapped_electrons": {"of_the_highest_filled_level": "Ga with 3 O has 26% (and gains 0.80 e), Zn with 3 O has 20% (and gains 0.36 e)", "closest_of_those_metals": "Ga–Zn at 2.48 Å, against 3.10 in the perfect film"}}, "search": "13 relaxations at neighbouring places, 18 NEBs and 20 saddles", "ionising": "It can give electrons to the conduction band. In r²SCAN the lowest such way found has its top 0.82 eV over the start. That is only an upper bound, and has no rate, since the band lies well over its true edge at this k-point. That way is lower than any hop that was found at this charge, so in r²SCAN it would probably ionise first.", "hops": [{"hop": "the vacancy moves", "saddles_on_the_way": 1, "film's_change": {"furthest_move": "O by 3.09 Å", "move_over_0.5_Å": "2 O and 1 Zn", "bonds_broken": "2 In–O, 1 Ga–O and 3 Zn–O", "bonds_made": "1 Ga–O and 1 Zn–O"}, "saddle": {"its_unstable_mode_moves_most": "O", "moving_O's_metals": "Zn at 1.88 Å (4 O), Zn at 1.89 Å (4 O), Ga at 2.23 Å (4 O)", "atoms_within_3.5_Å_of_the_moving_O_xyz": "O 0.00 0.00 0.00; Zn -1.85 -0.35 -0.14; Zn 0.91 -0.11 1.65; Ga 0.29 0.90 -2.02; O -1.46 -0.07 -2.16; O 2.44 -1.11 0.76; Ga 1.61 -2.54 -0.08; O 0.24 -2.71 -1.32; O 0.63 1.56 2.65; Zn 1.74 2.62 -0.80; Zn -0.46 -1.70 -2.76; O -3.03 0.90 0.98; O 1.07 -0.46 -3.26", "imaginary_wavenumber_cm⁻¹": 112}, "end": {"trapped_electrons": {"of_the_highest_filled_level": "Zn with 3 O has 19% (and gains 0.49 e), Zn with 3 O has 19% (and gains 0.47 e), In with 5 O has 7% (and gains 0.21 e)", "closest_of_those_metals": "Zn–Zn at 2.46 Å, against 3.06 in the perfect film"}, "metals_about_the_emptied_site": "InZn2"}, "end_over_the_start_eV": {"r²SCAN": -0.09, "HSE06": -0.13, "DD-PBE0": -0.11, "HISS": -0.11, "HSE06, relaxed": -0.19}, "barrier_eV": {"r²SCAN": 1.67, "HSE06": 1.89, "DD-PBE0": 1.96, "HISS": 2.24, "HSE06, relaxed": 1.91}, "barrier's_range_across_methods": {"eV": 0.56, "percent_of_their_mean": 29}, "zero-point_change_eV": -0.06, "rates": {"100 °C": {"prefactor_THz": 280.0, "log10_of_the_rate_per_second": {"DD-PBE0": -12.1, "HISS": -15.8}, "range_in_decades": 3.7}, "250 °C": {"prefactor_THz": 240.0, "log10_of_the_rate_per_second": {"DD-PBE0": -4.5, "HISS": -7.2}, "range_in_decades": 2.6}, "400 °C": {"prefactor_THz": 230.0, "log10_of_the_rate_per_second": {"DD-PBE0": -0.4, "HISS": -2.4}, "range_in_decades": 2.0}}, "notes": ["At the saddle, in r²SCAN, HSE06 and relaxed HSE06, the highest filled level lies over the conduction edge or within 0.3 eV of it, so in a larger cell the band may take its electrons."]}]}], "note_on_the_runs": "A run of rough relaxations has up to four, with the time of all and the steps of the longest.", "run_times": ["rough r²SCAN relaxations of a search, in our DFT code, 10 runs (170 atoms): 68 to 629 s each on 8 vCPUs (AMD EPYC, Intel Xeon).", "rough r²SCAN bands, with their saddles and descents, in our DFT code, 71 runs (170 atoms): 89 to 2,324 s each on 8 vCPUs (AMD EPYC, Intel Xeon).", "r²SCAN saddle search and single point, in our DFT code, 5 runs (170 atoms): 297 to 790 s each on 8 vCPUs (AMD EPYC, Intel Xeon).", "single points in HSE06, DD-PBE0, HISS, with the search for lower states, in our DFT code, 6 runs (170 atoms): 37 to 122 s each on one H200.", "HSE06 saddle search and single point, in our DFT code, 3 runs (170 atoms): 32 to 40 s each on one H200.", "r²SCAN relaxation and single point, in our DFT code, 4 runs (170 atoms): 172 to 331 s each on 8 vCPUs (AMD EPYC).", "HSE06 relaxation and single point, in our DFT code, 4 runs (170 atoms): 25 to 33 s each on one H200.", "the whole cell's rough r²SCAN force constants, by finite differences, in our DFT code, 4 runs (170 atoms): 164 to 217 s each on one H200.", "the whole cell's rough r²SCAN force constants, by finite differences, in our DFT code, 2 runs (170 atoms): 199 to 242 s each on one H100.", "single points in HSE06, DD-PBE0, HISS, with the search for lower states, in our DFT code, 2 runs (170 atoms): 52 to 62 s each on one H100.", "HSE06 saddle search and single point, in our DFT code (170 atoms): 31 s on one H100."]}